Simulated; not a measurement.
{"material": "P4₂/nmc ZrO₂(101) on C2/m AlNbO₄(001)", "family": "junctions of semiconductors and insulators", "design": {"substrate": "AlNbO4", "film": "ZrO2 P4_2/nmc", "fit": 1}, "method": "One abrupt interface between two stoichiometric slabs in vacuum, at 0 K, with the film strained to the substrate. Indices are on the axes of each space group's standard setting. Each crystal was relaxed beforehand in r²SCAN+rVV10 in VASP. The learned potential PET-MAD ranked its faces and endings, and with D3 chose the arrangement, and but for magnetic metals and some other magnets set the film's thinning and inner displacements and each slab's far face, which DFT holds as they are. r²SCAN+rVV10 in our DFT code (PAW, 480 eV, dipole correction) relaxed up to 6 Å on each side of the interface, and the same atoms of each slab alone, for up to three pairs of endings. The values are those of the pair with the highest work of separation less the cost of its two cuts, which is the potential's less what the bare slabs gain in DFT. Band edges are those of the unstrained bulk crystals in HSE06, plus any spin–orbit shift from r²SCAN in VASP, lined up by the atoms' potentials in each slab's middle, and followed to the interface along any field there.", "check_against_measurements": {"summary": "The valence offsets were compared with published measurements on 103 pairs, whatever face was measured, and the conduction offsets on 40, many of them derived from measured gaps. They were 0.91 and 0.93 eV off (root mean square). Half of the valence offsets were within 0.38 eV, but 19 missed by over 1 eV, and the worst by 3.9 eV. Sorted afterwards, those with a face that is said to be made neutral by a partly filled plane, or with a warning of a field, did no better than predicting no change, and those with a gap of over 6 eV were about 1.2 eV off. The work and the dipole are unchecked. About a fifth of the library was added after this comparison: most of its magnets, ordered alloys and semimetals, every crystal of over 24 atoms, and those with Pr, Nd or a noble gas.", "properties": {"valence offset": {"bar": "missed, with a mean error in a change of 0.92 eV, against a bar of 0.35 and 1.76 for predicting no change", "least_change_taken_as_resolved": "0.95 eV"}, "conduction offset": {"bar": "missed, with a mean error in a change of 0.70 eV, against a bar of 0.35 and 1.42 for predicting no change", "least_change_taken_as_resolved": "0.95 eV"}}}, "known_limit": "Our DFT code often warns that a k-mesh, which is shifted off Γ, lacks the crystal's symmetry. For 107 bulk crystals with that warning, the HSE06 gaps were within 0.1 eV of VASP's. Its effect on the slabs is untested.", "warnings": ["Nothing tests how far the two crystals would react in time, or whether this interface could be grown. Other faces, endings or oxygen contents can give very different values."], "caution": "Some of these results are doubtful; see the notes after them.", "substrate": {"formula": "AlNbO4", "space_group": "C2/m", "lattice_lengths_A": [12.107, 3.755, 6.469], "face": "(001)", "cells_in_the_ending": 1, "outer_planes_before_relaxing": "AlO₂, NbO at 0.5 Å, O at 2.1 Å, O at 2.4 Å", "on_the_relaxed_bare_face": "each element's outermost atom lies at a depth of 0.0 Å for O, 0.4 Å for Al and 0.6 Å for Nb", "hse06_gap_eV": 5.12, "r2scan_rvv10_gap_without_spin_orbit_coupling_eV": 4.04, "spin_orbit_coupling_included": true, "bare_ionisation_energy_eV": 8.36, "bare_electron_affinity_eV": 3.25}, "film": {"formula": "ZrO2", "space_group": "P4_2/nmc", "lattice_lengths_A": [3.596, 3.596, 5.201], "face": "(101)", "cells_in_the_ending": 1, "outer_planes_before_relaxing": "O₂, Zr₂ at 0.9 Å, O₂ at 1.6 Å, O₂ at 3.1 Å", "on_the_relaxed_bare_face": "each element's outermost atom lies at a depth of 0.0 Å for O and 1.0 Å for Zr", "note": "The lattice lengths are the unstrained crystal's, and the bare levels the strained film's.", "hse06_gap_eV": 5.69, "r2scan_rvv10_gap_without_spin_orbit_coupling_eV": 4.58, "spin_orbit_coupling_included": true, "bare_ionisation_energy_eV": 8.39, "bare_electron_affinity_eV": 2.69}, "fit": "2 cells of ZrO₂(101) on 2 of AlNbO₄(001), with [010] along [010], in 45.5 Å² and 156 atoms; the film is strained by +4.4% and −4.3% in the plane and +0.5% along its normal", "values": {"valence_offset_eV": -0.16, "conduction_offset_eV": 0.41, "work_of_separation_J_per_m2": 1.71, "shortest_distance_across_A": 2.02, "interface_dipole_eV": -0.14, "alignment": "straddling (type I), with the lower conduction edge in AlNbO₄ and the higher valence edge in AlNbO₄"}, "standard_errors": {}, "definitions": {"valence_offset_eV": "The film's valence edge less the substrate's.", "conduction_offset_eV": "The film's conduction edge less the substrate's.", "work_of_separation_J_per_m2": "The energy to part the interface into two relaxed slabs, with the film still strained.", "shortest_distance_across_A": "The shortest distance between an atom of the substrate and one of the film.", "interface_dipole_eV": "How far joining raises the film's levels against the substrate's, from where a common vacuum level puts them."}, "search": ["the learned potential PET-MAD, with D3's dispersion, relaxed 32 placings, and has a work of separation of 1.65 J/m² for this one", "AlNbO₄ ends, before relaxing and in one cell of its face, in AlO₂, NbO at 0.5 Å, O at 2.1 Å, O at 2.4 Å", "ZrO₂ ends, before relaxing and in one cell of its face, in O₂, Zr₂ at 0.9 Å, O₂ at 1.6 Å, O₂ at 3.1 Å"], "other_endings": [], "bonding": "shortest distance across 2.02 Å (O–Al, the film's atom first); contacts within 1.17 times their covalent radii and 0.7 Å of both atoms' shortest: O–Al 4.4 per nm² at 2.02 Å, O–Nb 4.4 per nm² at 2.11 Å, Zr–O 8.8 per nm² at 2.19–2.43 Å", "structure": {"cell_A": [[3.755, 0.0, 0.0], [0.0, 12.107, 0.0], [0.0, 0.0, 51.2]], "symbols": "O O Al O Nb O O Nb O Al O O O O Al O Nb O O Nb O Al O O O O Al O Nb O O Nb O Al O O O O Al O Nb O O Nb O Al O O O O Al O Nb O O Nb O Al O O O O Al O Nb O O Nb O Al O O O O Zr Zr O O O O Zr Zr O O O O Zr Zr O O O O Zr Zr O O O O Zr Zr O O O O Zr Zr O O O O Zr Zr O O O O Zr Zr O O O O Zr Zr O O O O Zr Zr O O O O Zr Zr O O O O Zr Zr O O O O Zr Zr O O O O Zr Zr O O", "substrate_atoms": 72, "positions_from_the_learned_potential_A": [[1.88, 2.04, 6.63], [0.0, 4.27, 6.76], [1.88, 3.84, 7.01], [1.88, 5.83, 6.88], [1.88, 0.3, 7.27], [1.88, 3.74, 8.8], [1.88, 0.44, 9.06], [1.87, 3.88, 10.58], [3.75, 4.41, 10.78], [1.88, 0.29, 10.91], [1.88, 6.0, 11.14], [1.88, 2.11, 11.17], [1.88, 4.05, 12.86], [1.88, 0.17, 12.89], [1.88, 5.88, 13.1], [0.0, 1.76, 13.27], [1.88, 2.28, 13.48], [1.88, 5.72, 14.93], [1.88, 2.42, 15.27], [1.88, 5.86, 16.72], [1.88, 0.33, 16.93], [1.88, 2.27, 17.09], [0.0, 1.92, 17.3], [1.88, 4.1, 17.34], [1.87, 6.02, 18.99], [1.82, 2.16, 19.06], [3.7, 1.78, 19.28], [3.7, 3.72, 19.49], [1.82, 4.28, 19.65], [3.47, 1.54, 21.1], [1.71, 4.59, 21.41], [3.51, 1.82, 22.87], [1.55, 2.45, 22.9], [1.54, 4.33, 23.22], [3.42, 3.92, 23.46], [0.41, 0.09, 23.59], [3.75, 8.1, 6.63], [1.88, 10.33, 6.76], [0.0, 9.89, 7.01], [0.0, 11.88, 6.88], [3.75, 6.36, 7.27], [3.75, 9.79, 8.8], [3.75, 6.49, 9.06], [3.75, 9.94, 10.58], [1.88, 10.46, 10.78], [3.75, 6.34, 10.91], [0.0, 12.05, 11.14], [3.75, 8.17, 11.17], [0.0, 10.1, 12.86], [0.0, 6.23, 12.89], [0.0, 11.93, 13.1], [1.88, 7.81, 13.27], [3.75, 8.34, 13.48], [0.0, 11.77, 14.93], [0.0, 8.48, 15.27], [0.0, 11.92, 16.72], [0.0, 6.39, 16.93], [3.75, 8.32, 17.09], [1.88, 7.97, 17.3], [0.0, 10.15, 17.34], [0.01, 12.07, 18.99], [0.05, 8.21, 19.06], [1.94, 7.84, 19.28], [1.94, 9.77, 19.49], [0.06, 10.33, 19.65], [2.16, 7.59, 21.1], [0.17, 10.64, 21.41], [2.12, 7.87, 22.87], [0.33, 8.51, 22.89], [0.34, 10.38, 23.22], [2.22, 9.97, 23.46], [1.48, 6.14, 23.59], [0.59, 1.39, 44.57], [2.9, 4.76, 44.27], [3.09, 2.71, 43.57], [1.03, 5.7, 43.66], [1.11, 3.44, 42.98], [2.56, 6.94, 42.72], [0.72, 5.57, 41.62], [2.96, 2.98, 41.3], [2.94, 6.87, 40.7], [1.12, 3.77, 40.7], [1.01, 1.59, 40.11], [2.7, 5.05, 39.81], [0.94, 3.74, 38.63], [2.82, 7.18, 38.34], [2.82, 4.98, 37.76], [0.94, 1.89, 37.72], [0.94, 5.75, 37.14], [2.82, 3.13, 36.85], [0.94, 1.78, 35.65], [2.82, 5.22, 35.37], [2.82, 3.02, 34.78], [0.94, 5.99, 34.74], [0.94, 3.8, 34.17], [2.82, 1.18, 33.88], [0.94, 5.88, 32.68], [2.82, 3.26, 32.39], [2.82, 7.12, 31.81], [0.94, 4.03, 31.77], [0.94, 1.84, 31.2], [2.82, 5.27, 30.9], [0.89, 3.95, 29.73], [2.66, 1.4, 29.39], [3.12, 5.28, 28.85], [0.73, 2.14, 28.79], [1.22, 6.01, 28.23], [2.92, 3.51, 27.87], [0.9, 2.06, 26.76], [3.24, 5.65, 26.37], [3.35, 3.49, 25.84], [1.43, 6.35, 25.77], [1.43, 4.21, 25.24], [2.96, 1.73, 24.91], [0.59, 7.45, 44.57], [2.9, 10.81, 44.27], [3.09, 8.76, 43.57], [1.03, 11.75, 43.66], [1.11, 9.49, 42.98], [2.56, 0.89, 42.72], [0.72, 11.62, 41.62], [2.96, 9.04, 41.3], [2.94, 0.82, 40.7], [1.12, 9.82, 40.7], [1.01, 7.65, 40.11], [2.7, 11.1, 39.81], [0.94, 9.79, 38.63], [2.82, 1.12, 38.34], [2.82, 11.03, 37.76], [0.94, 7.94, 37.72], [0.94, 11.81, 37.14], [2.82, 9.19, 36.85], [0.94, 7.83, 35.65], [2.82, 11.27, 35.37], [2.82, 9.07, 34.78], [0.94, 12.04, 34.74], [0.94, 9.85, 34.17], [2.82, 7.23, 33.88], [0.94, 11.93, 32.68], [2.82, 9.32, 32.39], [2.82, 1.06, 31.81], [0.94, 10.08, 31.77], [0.94, 7.89, 31.2], [2.82, 11.33, 30.9], [0.99, 10.0, 29.73], [2.98, 7.45, 29.39], [2.51, 11.34, 28.85], [1.15, 8.2, 28.79], [0.67, 12.07, 28.23], [2.71, 9.56, 27.87], [0.97, 8.11, 26.76], [2.4, 11.7, 26.37], [2.29, 9.54, 25.84], [0.45, 0.3, 25.77], [0.45, 10.26, 25.24], [2.67, 7.79, 24.91]], "relaxed_positions_A": [[1.88, 2.04, 6.63], [0.0, 4.27, 6.76], [1.88, 3.84, 7.01], [1.88, 5.83, 6.88], [1.88, 0.3, 7.27], [1.88, 3.74, 8.8], [1.88, 0.44, 9.06], [1.87, 3.88, 10.58], [3.75, 4.41, 10.78], [1.88, 0.29, 10.91], [1.88, 6.0, 11.14], [1.88, 2.11, 11.17], [1.88, 4.05, 12.86], [1.88, 0.17, 12.89], [1.88, 5.88, 13.1], [0.0, 1.76, 13.27], [1.88, 2.28, 13.48], [1.88, 5.72, 14.93], [1.88, 2.42, 15.27], [1.88, 5.86, 16.72], [1.88, 0.33, 16.93], [1.88, 2.27, 17.09], [0.0, 1.92, 17.3], [1.88, 4.1, 17.34], [1.87, 6.03, 19.0], [1.82, 2.16, 19.06], [3.7, 1.79, 19.28], [3.69, 3.72, 19.49], [1.82, 4.28, 19.64], [3.47, 1.55, 21.1], [1.71, 4.56, 21.41], [3.49, 1.82, 22.88], [1.54, 2.44, 22.92], [1.53, 4.32, 23.22], [3.41, 3.91, 23.45], [0.41, 0.08, 23.59], [3.75, 8.1, 6.63], [1.88, 10.33, 6.76], [0.0, 9.89, 7.01], [0.0, 11.88, 6.88], [3.75, 6.36, 7.27], [3.75, 9.79, 8.8], [3.75, 6.49, 9.06], [3.75, 9.94, 10.58], [1.88, 10.46, 10.78], [3.75, 6.34, 10.91], [0.0, 12.05, 11.14], [3.75, 8.17, 11.17], [0.0, 10.1, 12.86], [0.0, 6.23, 12.89], [0.0, 11.93, 13.1], [1.88, 7.81, 13.27], [3.75, 8.34, 13.48], [0.0, 11.77, 14.93], [0.0, 8.48, 15.27], [0.0, 11.92, 16.72], [0.0, 6.39, 16.93], [3.75, 8.32, 17.09], [1.88, 7.97, 17.3], [0.0, 10.15, 17.34], [0.01, 12.08, 19.0], [0.05, 8.21, 19.06], [1.94, 7.85, 19.28], [1.94, 9.77, 19.49], [0.06, 10.33, 19.64], [2.16, 7.61, 21.1], [0.17, 10.61, 21.41], [2.14, 7.87, 22.88], [0.33, 8.5, 22.92], [0.35, 10.37, 23.22], [2.23, 9.96, 23.45], [1.47, 6.13, 23.59], [0.59, 1.39, 44.57], [2.9, 4.76, 44.27], [3.09, 2.71, 43.56], [1.03, 5.7, 43.66], [1.11, 3.44, 42.98], [2.56, 6.94, 42.72], [0.72, 5.57, 41.62], [2.96, 2.98, 41.3], [2.94, 6.87, 40.7], [1.12, 3.77, 40.7], [1.01, 1.6, 40.1], [2.7, 5.05, 39.81], [0.94, 3.74, 38.62], [2.82, 7.18, 38.34], [2.82, 4.98, 37.75], [0.94, 1.89, 37.72], [0.94, 5.75, 37.14], [2.82, 3.13, 36.85], [0.94, 1.78, 35.65], [2.82, 5.22, 35.37], [2.82, 3.02, 34.78], [0.94, 5.99, 34.74], [0.94, 3.8, 34.17], [2.82, 1.18, 33.87], [0.94, 5.88, 32.68], [2.82, 3.26, 32.39], [2.82, 7.12, 31.81], [0.94, 4.03, 31.77], [0.94, 1.84, 31.2], [2.82, 5.27, 30.9], [0.9, 3.96, 29.72], [2.66, 1.39, 29.39], [3.11, 5.28, 28.85], [0.74, 2.14, 28.78], [1.2, 6.01, 28.22], [2.91, 3.5, 27.88], [0.91, 2.06, 26.75], [3.22, 5.63, 26.37], [3.33, 3.48, 25.84], [1.41, 6.34, 25.77], [1.42, 4.2, 25.23], [2.95, 1.72, 24.92], [0.59, 7.45, 44.57], [2.9, 10.81, 44.27], [3.09, 8.76, 43.56], [1.03, 11.75, 43.66], [1.11, 9.5, 42.98], [2.56, 0.89, 42.72], [0.72, 11.62, 41.62], [2.96, 9.04, 41.3], [2.94, 0.82, 40.7], [1.12, 9.82, 40.7], [1.01, 7.65, 40.1], [2.7, 11.1, 39.81], [0.94, 9.79, 38.62], [2.82, 1.12, 38.34], [2.82, 11.03, 37.75], [0.94, 7.94, 37.72], [0.94, 11.81, 37.14], [2.82, 9.19, 36.85], [0.94, 7.83, 35.65], [2.82, 11.27, 35.37], [2.82, 9.08, 34.78], [0.94, 12.04, 34.74], [0.94, 9.85, 34.17], [2.82, 7.23, 33.87], [0.94, 11.93, 32.68], [2.82, 9.32, 32.39], [2.82, 1.06, 31.81], [0.94, 10.08, 31.77], [0.94, 7.89, 31.2], [2.82, 11.33, 30.9], [0.98, 10.01, 29.72], [2.98, 7.44, 29.39], [2.53, 11.33, 28.85], [1.14, 8.2, 28.78], [0.68, 12.07, 28.22], [2.72, 9.55, 27.88], [0.97, 8.12, 26.75], [2.41, 11.69, 26.37], [2.31, 9.53, 25.84], [0.47, 0.29, 25.77], [0.46, 10.25, 25.23], [2.68, 7.77, 24.92]], "largest_force_eV_per_A": 0.042}, "notes_on_the_results": {"warnings": ["The slab of ZrO₂ carries a field, by which its levels are put 0.16 eV lower at the interface than in its middle. The values are less sure for that."]}, "run_times": ["structure search with the learned potential PET-MAD and D3 (156 atoms): 405 s on 16 vCPUs (AMD EPYC).", "r²SCAN+rVV10 potentials and edges of a bulk crystal in our DFT code, 2 runs (6 to 12 atoms): 4 to 6 s each on 16 vCPUs (AMD EPYC).", "HSE06 band edges of a bulk crystal in our DFT code, 2 runs (6 to 12 atoms): 6 to 10 s each on 16 vCPUs (AMD EPYC).", "r²SCAN+rVV10 relaxation of a slab in our DFT code, 3 runs (72 to 156 atoms): 63 to 245 s each on 16 vCPUs (Intel Xeon).", "r²SCAN+rVV10 single point of a slab in our DFT code, 3 runs (72 to 156 atoms): 33 to 187 s each on 16 vCPUs (Intel Xeon)."]}